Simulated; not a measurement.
{"formula": "Fr2NaScF6", "space_group": "Fm-3m", "property": "orbital make-up of the electronic states", "method": {"name": "r²SCAN, with Löwdin's projections of the states", "program": "our DFT code", "known_error": "In our tests on 61 crystals, our DFT code and VASP agreed within 0.05 eV on a centre and 1 point on a share nine times in ten, but another choice of orbitals often changes a share by 10 to 60% of itself, and typically moves a centre by 0.1 eV, or by 0.3 for an early metal's d and 0.7 for a metal's p."}, "notes": ["Our DFT code projects the states on free atoms' orbitals, made orthogonal by Löwdin's method, and our own script averages over energy, so counts and shares are approximate.", "A shell's centre is the mean energy of the middle 80% of its filled states, over all its element's atoms, and its marks are the means around their 10% and 90% points. Its count includes its share of the bonds, so a formally empty shell has one too.", "What a shell has below the lowest energy that is counted, as in the 2s bands of N, O and F, is left out, so its count can be short.", "Energies are from the valence-band top, and states are counted down to −12 eV. A shell may have gaps between its marks, so its centre is a mean and needn't be a level. Weight in a distant band can pull a mark far out, and the centre too.", "The shares of the highest filled and the lowest empty state are means over any states that are degenerate with them. Those within 0.3 eV can differ, since a flatter band nearby can outweigh that state.", "The rest of the states lies in shells that aren't named, such as most elements' outer s, or in no orbital, as between the atoms. Most metals' empty p shells aren't projected on, so their neighbours' counts and shares take in part of that weight.", "The d shell of Sc is wide enough to take in part of the neighbours' states, so its weight in the filled states can be too high.", "The values leave out spin–orbit coupling.", "The remaining notes are on the crystal's structure and ground state.", "Nearly all the compounds of Fr from which the hull is built are copies of like elements' compounds, so a missing competing phase is likelier than usual.", "The gap of a halide in r²SCAN is typically 25 to 35% too narrow, by our tests.", "With spin–orbit coupling a gap in r²SCAN is usually too narrow, so it needn't be nearer the real one than the gap without."], "structure": {"cell": {"a": 8.962}, "sites": [["Fr", "8c", 0.25, 0.25, 0.25], ["Na", "4a", 0, 0, 0], ["Sc", "4b", 0.5, 0.5, 0.5], ["F", "24e", 0.2725, 0, 0]], "relaxed_in": "r²SCAN", "starting_structure": "a guess, made by putting other elements into another crystal's structure, with its cell estimated from like compounds, by learned potentials and a fit to DFT's volumes"}, "values": {"filled_shells": {"Sc 3d": {"electrons_per_atom": 1.0, "centre_eV": -1.68, "lower_mark_eV": -3.3, "upper_mark_eV": -0.8}, "F 2p": {"electrons_per_atom": 5.7, "centre_eV": -0.89, "lower_mark_eV": -2.2, "upper_mark_eV": -0.2}}, "shares_within_0.3_eV_of_the_valence_band_top_percent": {"F 2p": 89, "the rest": 11}, "shares_within_0.3_eV_of_the_conduction_band_bottom_percent": {"Sc 3d": 88, "F 2p": 9, "the rest": 3}, "shares_of_the_highest_filled_state_percent": {"F 2p": 85, "the rest": 15}, "shares_of_the_lowest_empty_state_percent": {"Sc 3d": 87, "F 2p": 9, "the rest": 4}}, "ground_state": {"method": "r²SCAN", "program": "our DFT code", "energy_above_hull_meV_per_atom": 0, "magnetic_order": "none"}, "run_times": {"this_property": ["Our DFT code, r²SCAN single point with density of states (10 atoms, 5×5×5 k-mesh, 11×11×11 k-mesh for the density of states): 8 s on 16 vCPUs (Intel Xeon)."]}}